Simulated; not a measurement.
{"material": "amorphous As₄₃Si₉Te₄₈", "family": "chalcogenide glasses", "design": {"Ge": 0, "As": 43, "Sb": 0, "Si": 9, "Ga": 0, "chalcogens": {"Te": 100}}, "nominal_atomic_percent": {"As": 43, "Si": 9, "Te": 48.0}, "method": "One small cell of this glass, which a learned potential quenched from the melt. r²SCAN-D3 in the DFT code relaxed the atoms without spin, in a cell whose volume the potential had set, and HSE06 was run on the result. A gap lies between a cell's highest filled and lowest empty levels at Γ. The gap without tail states leaves about four orbitals per hundred atoms out of each band. The formation energy is from the elements' crystals, with no correction. The quench is many orders of magnitude faster than any real melt's, and the glass has no hydrogen or pores, so a deposited film may be denser or lighter. This composition may crystallise or unmix when it is really melted. In tests r²SCAN-D3 lowered the potential's resting cells by 20 to 75 meV/atom, so the potential's structures are approximate.", "check_against_measurements": "None of these values has been checked against measurements.", "atoms_in_the_cell": {"As": 34, "Si": 7, "Te": 38}, "shows_crystalline_order": false, "formation_energy_ev_per_atom": 0.082, "r2scan_gap_ev": 0.309, "r2scan_gap_without_tail_states_ev": 1.137, "hse06_gap_ev": 0.473, "hse06_gap_without_tail_states_ev": 1.477, "relaxation": {"converged": true, "steps": 28, "energy_change_ev": -2.452, "largest_force_left_ev_per_angstrom": 0.044}, "structure_from_the_learned_potential": {"cubic_cell_side_angstrom": 13.597, "positions_angstrom": {"As": [[8.775, 12.137, 13.054], [2.339, 6.679, 9.657], [4.992, 7.117, 9.821], [4.58, 11.496, 4.768], [1.5, 12.444, 2.612], [11.486, 0.139, 2.796], [11.447, 5.457, 5.832], [10.852, 9.091, 8.626], [6.891, 10.514, 12.843], [6.259, 0.29, 7.275], [11.558, 10.329, 10.701], [12.773, 11.601, 2.761], [1.203, 6.764, 1.91], [1.878, 8.674, 8.18], [8.711, 4.67, 13.498], [12.805, 7.469, 5.374], [8.504, 13.065, 6.643], [2.778, 1.774, 3.425], [13.087, 11.777, 9.312], [11.601, 4.414, 2.57], [10.028, 2.652, 12.892], [9.184, 4.908, 2.362], [13.129, 1.183, 1.289], [2.152, 11.97, 4.997], [12.447, 11.107, 0.309], [12.083, 13.367, 12.882], [0.465, 2.649, 3.353], [8.608, 1.414, 0.899], [4.249, 9.394, 7.853], [9.035, 2.525, 3.069], [4.518, 8.452, 11.865], [1.577, 10.458, 9.899], [5.788, 5.114, 11.109], [10.078, 10.624, 0.92]], "Si": [[9.514, 11.591, 10.834], [12.434, 6.445, 1.713], [6.82, 2.411, 6.307], [8.417, 4.842, 7.596], [4.65, 11.171, 2.395], [11.924, 3.106, 0.626], [12.557, 5.129, 7.942]], "Te": [[9.739, 0.212, 9.695], [2.448, 10.233, 1.599], [6.891, 0.98, 9.733], [3.777, 1.616, 9.629], [9.38, 8.535, 13.067], [3.394, 11.825, 8.557], [6.492, 9.594, 1.799], [5.398, 6.477, 13.33], [0.0, 4.172, 12.619], [4.344, 8.953, 5.257], [5.104, 13.433, 1.295], [12.689, 7.233, 9.303], [9.241, 4.962, 9.966], [11.622, 6.776, 12.942], [7.964, 13.073, 4.016], [0.741, 13.524, 11.633], [6.366, 2.449, 3.796], [9.252, 6.822, 6.307], [3.52, 3.799, 11.283], [12.287, 10.632, 7.044], [2.692, 0.809, 5.847], [4.932, 12.292, 12.412], [6.651, 3.003, 0.171], [9.169, 10.531, 4.184], [9.323, 2.717, 6.548], [8.097, 10.446, 6.845], [3.892, 4.113, 3.875], [1.896, 4.367, 1.065], [7.271, 10.596, 9.848], [12.585, 1.116, 4.946], [0.83, 2.031, 9.226], [1.187, 4.133, 7.244], [7.798, 7.757, 9.894], [1.255, 6.043, 4.468], [11.456, 8.196, 3.214], [1.989, 7.775, 11.999], [5.919, 4.477, 7.451], [11.674, 3.327, 9.496]]}}, "structure_relaxed_by_dft": {"cubic_cell_side_angstrom": 13.597, "positions_angstrom": {"As": [[8.537, 12.065, 12.953], [1.633, 6.927, 9.431], [5.17, 6.928, 9.908], [4.483, 11.622, 4.869], [1.592, 12.47, 2.45], [11.668, 0.159, 2.311], [11.624, 5.08, 5.847], [10.544, 9.596, 7.857], [6.887, 10.198, 13.002], [6.271, 0.349, 7.376], [10.839, 10.074, 10.294], [12.864, 11.607, 2.347], [1.324, 6.655, 2.023], [1.421, 9.092, 8.232], [8.799, 4.515, 13.353], [12.827, 7.227, 5.61], [8.611, 13.188, 6.912], [2.724, 1.844, 3.561], [12.548, 11.813, 9.827], [11.538, 4.352, 2.453], [10.13, 2.471, 12.933], [9.167, 4.963, 2.192], [13.498, 1.423, 1.212], [2.024, 11.944, 4.877], [12.648, 10.961, 13.528], [12.42, 12.996, 12.032], [0.364, 2.682, 3.282], [8.841, 1.309, 1.108], [3.848, 9.545, 8.206], [9.112, 2.691, 3.17], [4.594, 8.186, 11.99], [1.238, 10.652, 10.202], [5.853, 4.874, 11.204], [10.262, 10.909, 0.742]], "Si": [[9.025, 11.611, 10.674], [12.546, 6.399, 1.824], [6.9, 2.391, 6.274], [8.483, 4.794, 7.605], [4.693, 11.146, 2.522], [12.06, 3.144, 0.483], [12.571, 4.834, 8.059]], "Te": [[9.572, 0.23, 9.703], [2.526, 10.178, 1.669], [6.795, 1.263, 9.801], [3.885, 2.081, 9.207], [9.579, 8.412, 0.275], [3.028, 12.0, 8.754], [6.599, 9.592, 1.995], [5.571, 6.223, 13.451], [0.072, 4.403, 12.565], [4.41, 9.121, 5.641], [5.073, 13.343, 1.276], [12.6, 6.943, 9.458], [9.147, 5.23, 9.981], [11.862, 7.05, 13.06], [8.176, 13.04, 4.211], [1.264, 0.31, 11.672], [6.51, 2.333, 3.739], [9.342, 6.428, 5.931], [3.52, 3.712, 11.384], [11.767, 11.6, 6.618], [2.396, 0.745, 5.905], [4.968, 11.935, 12.535], [6.833, 2.737, 0.002], [9.953, 10.861, 4.541], [9.392, 2.591, 6.693], [8.088, 10.454, 7.085], [3.771, 4.144, 4.035], [1.994, 4.304, 1.056], [6.808, 10.826, 9.645], [12.47, 0.921, 4.68], [0.838, 1.777, 9.231], [1.227, 4.197, 7.189], [7.712, 7.691, 9.832], [1.563, 6.167, 4.651], [11.703, 8.108, 3.43], [1.991, 7.702, 11.953], [5.99, 4.56, 7.254], [11.765, 2.947, 9.528]]}}, "run_times": ["a learned potential's quench at 0.5 K/ps in LAMMPS, 4 melts to a run, 4 runs (400 atoms): 5,514 to 5,578 s each on 4 vCPUs (AMD EPYC).", "a learned potential's quench of 6 small cells in LAMMPS (79 atoms): 197 s on 4 vCPUs (AMD EPYC).", "r²SCAN-D3 relaxation, 6 runs (79 atoms): 157 to 510 s each on 16 vCPUs (AMD EPYC).", "r²SCAN-D3 single point, 6 runs (79 atoms): 9 to 17 s each on 16 vCPUs (AMD EPYC, Intel Xeon).", "HSE06 single point, 6 runs (79 atoms): 27 to 56 s each on 16 vCPUs (AMD EPYC, Intel Xeon)."]}